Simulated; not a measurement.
{"material": "I-4 ZnIn₂Se₄(100) on P4/nmm ThOS(001)", "family": "junctions of semiconductors and insulators", "design": {"substrate": "ThOS", "film": "ZnIn2Se4", "fit": 1}, "method": "One abrupt interface between two stoichiometric slabs in vacuum, at 0 K, with the film strained to the substrate. Indices are on the axes of each space group's standard setting. Each crystal was relaxed beforehand in r²SCAN+rVV10 in VASP. The learned potential PET-MAD ranked its faces and endings, and with D3 chose the arrangement, and but for magnetic metals and some other magnets set the film's thinning and inner displacements and each slab's far face, which DFT holds as they are. r²SCAN+rVV10 in our DFT code (PAW, 480 eV, dipole correction) relaxed up to 6 Å on each side of the interface, and the same atoms of each slab alone, for up to three pairs of endings. The values are those of the pair with the highest work of separation less the cost of its two cuts, which is the potential's less what the bare slabs gain in DFT. Band edges are those of the unstrained bulk crystals in HSE06, plus any spin–orbit shift from r²SCAN in VASP, lined up by the atoms' potentials in each slab's middle, and followed to the interface along any field there.", "check_against_measurements": {"summary": "The valence offsets were compared with published measurements on 103 pairs, whatever face was measured, and the conduction offsets on 40, many of them derived from measured gaps. They were 0.91 and 0.93 eV off (root mean square). Half of the valence offsets were within 0.38 eV, but 19 missed by over 1 eV, and the worst by 3.9 eV. Sorted afterwards, those with a face that is said to be made neutral by a partly filled plane, or with a warning of a field, did no better than predicting no change, and those with a gap of over 6 eV were about 1.2 eV off. The work and the dipole are unchecked. About a fifth of the library was added after this comparison: most of its magnets, ordered alloys and semimetals, every crystal of over 24 atoms, and those with Pr, Nd or a noble gas.", "properties": {"valence offset": {"bar": "missed, with a mean error in a change of 0.92 eV, against a bar of 0.35 and 1.76 for predicting no change", "least_change_taken_as_resolved": "0.95 eV"}, "conduction offset": {"bar": "missed, with a mean error in a change of 0.70 eV, against a bar of 0.35 and 1.42 for predicting no change", "least_change_taken_as_resolved": "0.95 eV"}}}, "known_limit": "Our DFT code often warns that a k-mesh, which is shifted off Γ, lacks the crystal's symmetry. For 107 bulk crystals with that warning, the HSE06 gaps were within 0.1 eV of VASP's. Its effect on the slabs is untested.", "warnings": ["Nothing tests how far the two crystals would react in time, or whether this interface could be grown. Other faces, endings or oxygen contents can give very different values."], "caution": "Some of these results are doubtful; see the notes after them.", "substrate": {"formula": "ThOS", "space_group": "P4/nmm", "lattice_lengths_A": [3.967, 3.967, 6.753], "face": "(001)", "cells_in_the_ending": 1, "outer_planes_before_relaxing": "S, Th at 1.1 Å, O₂ at 2.4 Å", "on_the_relaxed_bare_face": "each element's outermost atom lies at a depth of 0.0 Å for S, 1.2 Å for Th and 2.5 Å for O", "hse06_gap_eV": 1.85, "r2scan_rvv10_gap_without_spin_orbit_coupling_eV": 1.46, "spin_orbit_coupling_included": true, "bare_ionisation_energy_eV": 6.81, "bare_electron_affinity_eV": 4.97}, "film": {"formula": "ZnIn2Se4", "space_group": "I-4", "lattice_lengths_A": [5.704, 5.704, 11.548], "face": "(100)", "cells_in_the_ending": 1, "outer_planes_before_relaxing": "Se₂, ZnIn₂ at 1.6 Å, Se₃ at 3.0 Å (the cut goes through a plane of Se₃, and leaves it partly filled, with Se₂)", "on_the_relaxed_bare_face": "each element's outermost atom lies at a depth of 0.0 Å for Se, 1.3 Å for In and 2.0 Å for Zn", "note": "The lattice lengths are the unstrained crystal's, and the bare levels the strained film's.", "hse06_gap_eV": 1.82, "r2scan_rvv10_gap_without_spin_orbit_coupling_eV": 1.47, "spin_orbit_coupling_included": true, "bare_ionisation_energy_eV": 6.76, "bare_electron_affinity_eV": 4.95}, "fit": "1 cell of ZnIn₂Se₄(100) on 4 of ThOS(001), with [010] along [110], in 62.9 Å² and 152 atoms; the film is strained by −1.7% and −2.8% in the plane and +2.7% along its normal", "values": {"valence_offset_eV": 0.4, "conduction_offset_eV": 0.37, "work_of_separation_J_per_m2": 0.35, "shortest_distance_across_A": 2.64, "interface_dipole_eV": 0.35, "alignment": "staggered (type II), with the lower conduction edge in ThOS and the higher valence edge in ZnIn₂Se₄"}, "standard_errors": {}, "definitions": {"valence_offset_eV": "The film's valence edge less the substrate's.", "conduction_offset_eV": "The film's conduction edge less the substrate's.", "work_of_separation_J_per_m2": "The energy to part the interface into two relaxed slabs, with the film still strained.", "shortest_distance_across_A": "The shortest distance between an atom of the substrate and one of the film.", "interface_dipole_eV": "How far joining raises the film's levels against the substrate's, from where a common vacuum level puts them."}, "search": ["the learned potential PET-MAD, with D3's dispersion, relaxed 32 placings, and has a work of separation of 0.35 J/m² for this one", "ThOS ends, before relaxing and in one cell of its face, in S, Th at 1.1 Å, O₂ at 2.4 Å", "ZnIn₂Se₄ ends, before relaxing and in one cell of its face, in Se₂, ZnIn₂ at 1.6 Å, Se₃ at 3.0 Å (the cut goes through a plane of Se₃, and leaves it partly filled, with Se₂)"], "other_endings": [], "bonding": "shortest distance across 2.64 Å (In–S, the film's atom first); contacts within 1.17 times their covalent radii and 0.7 Å of both atoms' shortest: In–S 1.6 per nm² at 2.64 Å, Se–Th 3.2 per nm² at 3.15–3.16 Å", "structure": {"cell_A": [[3.967, 3.967, 0.0], [-7.934, 7.934, 0.0], [0.0, 0.0, 64.0]], "symbols": "S Th O O Th S S Th O O Th S S Th O O Th S S Th O O Th S S Th O O Th S S Th O O Th S S Th O O Th S S Th O O Th S S Th O O Th S S Th O O Th S S Th O O Th S S Th O O Th S S Th O O Th S S Th O O Th S S Th O O Th S S Th O O Th S Se Se Zn In In Se Se Se Se Zn In In Se Se Se Se Zn In In Se Se Se Se Zn In In Se Se Se Se Zn In In Se Se Se Se Zn In In Se Se Se Se Zn In In Se Se Se Se Zn In In Se Se", "substrate_atoms": 96, "positions_from_the_learned_potential_A": [[-1.99, 3.97, 6.54], [-3.97, 5.95, 7.67], [-3.96, 3.97, 9.0], [-1.98, 5.95, 9.0], [-1.98, 3.97, 10.34], [-3.97, 5.95, 11.43], [-1.98, 3.97, 13.3], [-3.97, 5.95, 14.39], [-3.97, 3.97, 15.74], [-1.98, 5.95, 15.74], [-1.98, 3.97, 17.09], [-3.97, 5.95, 18.18], [-1.98, 3.97, 20.06], [-3.97, 5.95, 21.14], [-3.97, 3.97, 22.49], [-1.98, 5.95, 22.49], [-1.98, 3.97, 23.85], [-3.97, 5.95, 24.93], [-1.98, 3.97, 26.81], [-3.97, 5.96, 27.89], [-3.96, 3.96, 29.21], [-1.98, 5.95, 29.21], [-1.99, 3.97, 30.55], [-3.9, 5.9, 31.68], [-1.99, 7.94, 6.54], [-3.97, 9.92, 7.67], [-3.96, 7.93, 9.0], [-5.95, 5.95, 9.0], [-1.98, 7.94, 10.34], [-3.97, 9.92, 11.43], [-1.98, 7.93, 13.3], [-3.97, 9.92, 14.39], [-3.97, 7.93, 15.74], [-1.98, 9.92, 15.74], [-1.98, 7.93, 17.09], [-3.97, 9.92, 18.18], [-1.98, 7.93, 20.06], [-3.97, 9.92, 21.14], [-3.97, 7.93, 22.49], [-1.98, 9.92, 22.49], [-1.98, 7.93, 23.85], [-3.97, 9.92, 24.93], [-1.98, 7.93, 26.81], [-3.97, 9.93, 27.92], [-3.96, 7.93, 29.23], [-5.94, 5.95, 29.23], [-1.97, 7.92, 30.54], [-3.91, 9.87, 31.69], [-5.96, 7.94, 6.54], [-0.0, 1.98, 7.67], [-7.93, 7.93, 9.0], [-5.95, 9.92, 9.0], [-5.95, 7.94, 10.34], [0.0, 1.98, 11.43], [-5.95, 7.93, 13.3], [0.0, 1.98, 14.39], [0.0, 0.0, 15.74], [-5.95, 9.92, 15.74], [-5.95, 7.93, 17.09], [0.0, 1.98, 18.18], [-5.95, 7.93, 20.06], [0.0, 1.98, 21.14], [0.0, 0.0, 22.49], [-5.95, 9.92, 22.49], [-5.95, 7.93, 23.85], [0.0, 1.98, 24.93], [-5.95, 7.93, 26.81], [0.0, 1.97, 27.93], [0.0, 0.0, 29.25], [1.98, 1.99, 29.26], [-5.94, 7.93, 30.61], [-0.07, 2.0, 31.7], [1.98, 3.97, 6.54], [-0.0, 5.95, 7.67], [0.0, 3.97, 9.0], [-1.98, 1.98, 9.0], [1.98, 3.97, 10.34], [-0.0, 5.95, 11.43], [1.98, 3.97, 13.3], [-0.0, 5.95, 14.39], [0.0, 3.97, 15.74], [1.98, 5.95, 15.74], [1.98, 3.97, 17.09], [-0.0, 5.95, 18.18], [1.98, 3.97, 20.06], [-0.0, 5.95, 21.14], [0.0, 3.97, 22.49], [1.98, 5.95, 22.49], [1.98, 3.97, 23.85], [-0.0, 5.95, 24.93], [1.98, 3.97, 26.81], [0.01, 5.94, 27.89], [-0.0, 3.97, 29.24], [1.97, 5.95, 29.24], [1.97, 3.98, 30.63], [-0.07, 6.0, 31.71], [-1.76, 4.23, 57.46], [-1.98, 8.53, 57.42], [-1.9, 9.78, 55.47], [-1.99, 2.9, 55.38], [-2.0, 6.41, 56.11], [-4.04, 10.26, 54.45], [0.3, 2.41, 54.33], [-3.86, 6.1, 54.22], [-0.14, 6.37, 54.11], [0.08, 4.33, 52.78], [-3.89, 8.25, 52.79], [0.08, 0.34, 52.78], [-2.04, 4.31, 51.52], [-1.7, 8.38, 51.39], [1.97, 4.12, 51.26], [-5.87, 8.4, 51.13], [-5.89, 6.31, 49.86], [-1.89, 2.32, 49.85], [-1.91, 6.3, 49.87], [-4.02, 10.26, 48.59], [0.29, 2.43, 48.47], [-3.98, 6.1, 48.33], [0.08, 6.41, 48.2], [0.06, 4.32, 46.93], [-3.88, 8.27, 46.93], [0.08, 0.35, 46.94], [-2.04, 4.31, 45.66], [-1.7, 8.38, 45.54], [1.97, 4.12, 45.4], [-5.87, 8.4, 45.28], [-5.89, 6.31, 44.0], [-1.89, 2.32, 44.0], [-1.91, 6.3, 44.01], [-4.02, 10.26, 42.73], [0.29, 2.43, 42.61], [-3.98, 6.1, 42.47], [0.08, 6.41, 42.35], [0.06, 4.32, 41.07], [-3.88, 8.27, 41.07], [0.08, 0.35, 41.08], [-2.04, 4.31, 39.8], [-1.7, 8.38, 39.68], [1.95, 4.08, 39.54], [-5.87, 8.4, 39.41], [-5.85, 6.29, 38.14], [-1.95, 2.3, 38.19], [-1.93, 6.31, 38.16], [-3.99, 10.47, 36.92], [0.17, 2.33, 36.73], [-3.94, 6.11, 36.57], [0.05, 6.48, 36.45], [0.39, 4.36, 35.48], [-4.32, 8.45, 35.48], [-0.04, 0.47, 34.91], [1.81, 3.67, 33.77], [-5.88, 7.49, 33.76]], "relaxed_positions_A": [[-1.99, 3.97, 6.54], [-3.97, 5.95, 7.67], [-3.96, 3.97, 9.0], [-1.98, 5.95, 9.0], [-1.98, 3.97, 10.34], [-3.97, 5.95, 11.43], [-1.98, 3.97, 13.3], [-3.97, 5.95, 14.39], [-3.97, 3.97, 15.74], [-1.98, 5.95, 15.74], [-1.98, 3.97, 17.09], [-3.97, 5.95, 18.18], [-1.98, 3.97, 20.06], [-3.97, 5.95, 21.14], [-3.97, 3.97, 22.49], [-1.98, 5.95, 22.49], [-1.98, 3.97, 23.85], [-3.97, 5.95, 24.93], [-1.98, 3.97, 26.81], [-3.97, 5.95, 27.86], [-3.96, 3.96, 29.2], [-1.98, 5.94, 29.2], [-2.02, 3.99, 30.56], [-3.89, 5.89, 31.7], [-1.99, 7.94, 6.54], [-3.97, 9.92, 7.67], [-3.96, 7.93, 9.0], [-5.95, 5.95, 9.0], [-1.98, 7.94, 10.34], [-3.97, 9.92, 11.43], [-1.98, 7.93, 13.3], [-3.97, 9.92, 14.39], [-3.97, 7.93, 15.74], [-1.98, 9.92, 15.74], [-1.98, 7.93, 17.09], [-3.97, 9.92, 18.18], [-1.98, 7.93, 20.06], [-3.97, 9.92, 21.14], [-3.97, 7.93, 22.49], [-1.98, 9.92, 22.49], [-1.98, 7.93, 23.85], [-3.97, 9.92, 24.93], [-1.98, 7.93, 26.81], [-3.97, 9.92, 27.93], [-3.96, 7.92, 29.23], [-5.93, 5.95, 29.22], [-1.97, 7.92, 30.55], [-3.9, 9.86, 31.68], [-5.96, 7.94, 6.54], [-0.0, 1.98, 7.67], [-7.93, 7.93, 9.0], [-5.95, 9.92, 9.0], [-5.95, 7.94, 10.34], [0.0, 1.98, 11.43], [-5.95, 7.93, 13.3], [0.0, 1.98, 14.39], [0.0, 0.0, 15.74], [-5.95, 9.92, 15.74], [-5.95, 7.93, 17.09], [0.0, 1.98, 18.18], [-5.95, 7.93, 20.06], [0.0, 1.98, 21.14], [0.0, 0.0, 22.49], [-5.95, 9.92, 22.49], [-5.95, 7.93, 23.85], [0.0, 1.98, 24.93], [-5.95, 7.93, 26.81], [0.0, 1.97, 27.91], [-0.01, 0.01, 29.28], [1.96, 1.98, 29.29], [-5.91, 7.9, 30.61], [-0.1, 1.99, 31.82], [1.98, 3.97, 6.54], [-0.0, 5.95, 7.67], [0.0, 3.97, 9.0], [-1.98, 1.98, 9.0], [1.98, 3.97, 10.34], [0.0, 5.95, 11.43], [1.98, 3.97, 13.3], [0.0, 5.95, 14.39], [0.0, 3.97, 15.74], [1.98, 5.95, 15.74], [1.98, 3.97, 17.09], [0.0, 5.95, 18.18], [1.98, 3.97, 20.06], [0.0, 5.95, 21.14], [0.0, 3.97, 22.49], [1.98, 5.95, 22.49], [1.98, 3.97, 23.85], [0.0, 5.95, 24.93], [1.98, 3.97, 26.81], [0.0, 5.94, 27.89], [-0.01, 3.94, 29.27], [1.98, 5.94, 29.26], [1.96, 3.97, 30.63], [-0.07, 6.01, 31.73], [-1.74, 4.31, 57.39], [-1.96, 8.61, 57.34], [-1.88, 9.85, 55.4], [-1.96, 2.97, 55.31], [-1.98, 6.48, 56.03], [-4.02, 10.33, 54.37], [0.33, 2.48, 54.26], [-3.84, 6.17, 54.14], [-0.11, 6.44, 54.04], [0.11, 4.4, 52.71], [-3.86, 8.32, 52.71], [0.1, 0.41, 52.71], [-2.01, 4.38, 51.44], [-1.67, 8.45, 51.32], [1.99, 4.19, 51.18], [-5.85, 8.47, 51.06], [-5.87, 6.38, 49.78], [-1.87, 2.39, 49.78], [-1.88, 6.37, 49.79], [-4.0, 10.33, 48.51], [0.31, 2.5, 48.39], [-3.96, 6.17, 48.25], [0.1, 6.48, 48.13], [0.08, 4.39, 46.85], [-3.86, 8.35, 46.85], [0.1, 0.42, 46.86], [-2.01, 4.38, 45.58], [-1.67, 8.45, 45.46], [1.99, 4.19, 45.33], [-5.85, 8.47, 45.2], [-5.87, 6.38, 43.92], [-1.87, 2.39, 43.92], [-1.88, 6.37, 43.93], [-4.0, 10.33, 42.66], [0.31, 2.5, 42.53], [-3.96, 6.17, 42.4], [0.1, 6.48, 42.27], [0.08, 4.39, 41.0], [-3.86, 8.35, 40.99], [0.1, 0.42, 41.0], [-2.01, 4.38, 39.73], [-1.67, 8.45, 39.6], [1.97, 4.16, 39.46], [-5.85, 8.47, 39.35], [-5.95, 6.35, 38.05], [-1.91, 2.38, 38.09], [-1.93, 6.39, 38.09], [-3.98, 10.68, 36.79], [0.19, 2.4, 36.57], [-3.95, 6.22, 36.53], [0.08, 6.64, 36.4], [0.5, 4.51, 35.5], [-4.38, 8.61, 35.54], [0.05, 1.08, 34.29], [1.89, 3.76, 33.77], [-5.86, 7.56, 33.76]], "largest_force_eV_per_A": 0.241}, "notes_on_the_results": {"warnings": ["ZnIn₂Se₄'s bare levels, and so the dipole, are those of its partly filled plane, and may be far from a real surface's. So may the line-up, where the crystals hardly bond."]}, "run_times": ["structure search with the learned potential PET-MAD and D3 (152 atoms): 295 s on 16 vCPUs (AMD EPYC).", "r²SCAN+rVV10 potentials and edges of a bulk crystal in our DFT code, 2 runs (6 to 7 atoms): 6 to 9 s each on 16 vCPUs (AMD EPYC, Intel Xeon).", "HSE06 band edges of a bulk crystal in our DFT code, 2 runs (6 to 7 atoms): 6 to 12 s each on 16 vCPUs (AMD EPYC).", "r²SCAN+rVV10 relaxation of a slab in our DFT code, 3 runs (56 to 152 atoms): 123 to 1,484 s each on 16 vCPUs (Intel Xeon).", "r²SCAN+rVV10 single point of a slab in our DFT code, 3 runs (56 to 152 atoms): 52 to 247 s each on 16 vCPUs (Intel Xeon)."]}